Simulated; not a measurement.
{"series": "Reactions of AlH(CH3)2 in the gas: exchange at Al–CH3", "what_changes": "the other molecule", "about": "These values are gathered from the members' own records, and the series may have further members that aren't given here. A pair of members is compared in the methods that have both. The methods disagree on it if two put it in opposite orders, each by more than any stated margin, and it's otherwise too close to tell if one is within that margin. Signs are counted likewise. A percentage is null where the mean size is within the margin. Agreement between methods doesn't show that they're right.", "quantities": [{"quantity": "the reaction's enthalpy at 298 K, in kJ/mol", "methods_and_checks": ["Single points in def2-TZVPD in PySCF, on ωB97X-D3(BJ) structures (or in a few cases ωB97X-V's) that the learned potential OrbMol-v2 proposed, with harmonic thermal terms. Each is one reaction of free molecules in the gas, which was listed by rule, and the pair may react faster in another way. Against measurements on small molecules, ωB97M-V missed three of our five marks. Its reaction enthalpies are off by 7 kJ/mol on average (8%) in 27 cases with no transition metal, which passed, and by 20 (24%) in 14 with one, which missed. Its 16 rates of abstraction are off threefold on average, which passed. Its 12 other rates are off twentyfold, and their changes between like cases by 106%, which missed. The worst are its only two of transition metals: Ti(NMe2)4 with NH3 is ten million times too slow, for no known reason, and Fe(CO)4 with H2, which changes spin, 20,000 times too fast. Its 20 activation energies are off by 7 kJ/mol (42%), which missed. In that order CCSD(T), which lacks that Ti case, is off by 6%, 16%, elevenfold, eightfold and 21%. Four more cases have no calculated rate. Nearly all the rates are of silanes and germanes, and none is of Mo, W, Ru, Rh or Ir, nor of an exchange between centres, a silylation, an addition to an oxo or a transfer of O."], "members": [{"member": "AlH(CH3)2 + (CH3)2NNH2 → AlH(CH3N(CH3)NH)(CH3) + CH4", "ωB97M-V": -111.3, "PW6B95-D3(BJ)": -115.2, "PBE0-D3(BJ)": -107.4, "r²SCAN-D4": -117.4}, {"member": "AlH(CH3)2 + (CH3)3CNH2 → AlH((CH3)3CNH)(CH3) + CH4", "ωB97M-V": -99.3, "PW6B95-D3(BJ)": -102.5, "PBE0-D3(BJ)": -96.1, "r²SCAN-D4": -102.6}, {"member": "AlH(CH3)2 + Al(C2H5)3 → AlH(C2H5)(CH3) + Al(C2H5)2(CH3)", "ωB97M-V": -0.1, "PW6B95-D3(BJ)": -0.1, "PBE0-D3(BJ)": -0.1, "r²SCAN-D4": -0.2}, {"member": "AlH(CH3)2 + Al(N(CH3)2)3 → AlH(N(CH3)2)(CH3) + Al(N(CH3)2)2(CH3)", "note": "Its own record has doubts.", "ωB97M-V": -19.4, "PW6B95-D3(BJ)": -18.9, "PBE0-D3(BJ)": -19.9, "r²SCAN-D4": -20.6}, {"member": "AlH(CH3)2 + AlCl3 → AlH(CH3)Cl + Al(CH3)Cl2", "ωB97M-V": -31.8, "PW6B95-D3(BJ)": -31.8, "PBE0-D3(BJ)": -32.0, "r²SCAN-D4": -30.8}, {"member": "AlH(CH3)2 + AlH(CH3)2 → AlH2(CH3) + Al(CH3)3", "note": "Its own record has doubts.", "ωB97M-V": 0.5, "PW6B95-D3(BJ)": 0.7, "PBE0-D3(BJ)": 0.7, "r²SCAN-D4": 0.8}, {"member": "AlH(CH3)2 + AlH3 → AlH2(CH3) + AlH2(CH3)", "note": "Its own record has doubts.", "ωB97M-V": -0.1, "PW6B95-D3(BJ)": -0.4, "PBE0-D3(BJ)": -0.3, "r²SCAN-D4": -0.4}, {"member": "AlH(CH3)2 + AlI3 → AlH(CH3)I + Al(CH3)I2", "ωB97M-V": -26.3, "PW6B95-D3(BJ)": -23.5, "PBE0-D3(BJ)": -25.3, "r²SCAN-D4": -26.2}, {"member": "AlH(CH3)2 + BBr3 → AlH(CH3)Br + BBr2CH3", "note": "Its own record has doubts.", "ωB97M-V": -120.5, "PW6B95-D3(BJ)": -118.3, "PBE0-D3(BJ)": -119.0, "r²SCAN-D4": -119.2}, {"member": "AlH(CH3)2 + BCl3 → AlH(CH3)Cl + BCl2CH3", "note": "Its own record has doubts.", "ωB97M-V": -109.6, "PW6B95-D3(BJ)": -108.5, "PBE0-D3(BJ)": -108.1, "r²SCAN-D4": -109.3}, {"member": "AlH(CH3)2 + BH3 → AlH2(CH3) + BH2CH3", "note": "Its own record has doubts.", "ωB97M-V": -11.8, "PW6B95-D3(BJ)": -13.2, "PBE0-D3(BJ)": -14.4, "r²SCAN-D4": -13.0}, {"member": "AlH(CH3)2 + CH3C(O)OH → AlH(CH3C(O)O)(CH3) + CH4", "note": "Its own record has doubts.", "ωB97M-V": -219.6, "PW6B95-D3(BJ)": -223.9, "PBE0-D3(BJ)": -214.2, "r²SCAN-D4": -225.7}, {"member": "AlH(CH3)2 + CH3CH(CH3)OH → AlH(CH3CH(CH3)O)(CH3) + CH4", "note": "Its own record has doubts.", "ωB97M-V": -145.9, "PW6B95-D3(BJ)": -148.2, "PBE0-D3(BJ)": -140.2, "r²SCAN-D4": -149.9}, {"member": "AlH(CH3)2 + CH3CH2OH → AlH(CH3CH2O)(CH3) + CH4", "note": "Its own record has doubts.", "ωB97M-V": -145.4, "PW6B95-D3(BJ)": -147.9, "PBE0-D3(BJ)": -139.9, "r²SCAN-D4": -149.8}, {"member": "AlH(CH3)2 + CH3OH → AlH(CH3O)(CH3) + CH4", "note": "Its own record has doubts.", "ωB97M-V": -145.0, "PW6B95-D3(BJ)": -147.4, "PBE0-D3(BJ)": -139.2, "r²SCAN-D4": -149.3}, {"member": "AlH(CH3)2 + CH3SH → AlH(CH3S)(CH3) + CH4", "ωB97M-V": -111.5, "PW6B95-D3(BJ)": -117.7, "PBE0-D3(BJ)": -116.0, "r²SCAN-D4": -118.4}, {"member": "AlH(CH3)2 + GeH4 → AlH2(CH3) + GeH3CH3", "ωB97M-V": 17.5, "PW6B95-D3(BJ)": 17.2, "PBE0-D3(BJ)": 17.1, "r²SCAN-D4": 19.8}, {"member": "AlH(CH3)2 + H2 → AlH2(CH3) + CH4", "ωB97M-V": -13.0, "PW6B95-D3(BJ)": -14.6, "PBE0-D3(BJ)": -13.6, "r²SCAN-D4": -9.7}, {"member": "AlH(CH3)2 + H2O2 → AlH(CH3)(OOH) + CH4", "note": "Its own record has doubts.", "ωB97M-V": -155.8, "PW6B95-D3(BJ)": -160.1, "PBE0-D3(BJ)": -148.3, "r²SCAN-D4": -164.3}, {"member": "AlH(CH3)2 + HBr → AlH(CH3)Br + CH4", "ωB97M-V": -167.3, "PW6B95-D3(BJ)": -171.8, "PBE0-D3(BJ)": -168.6, "r²SCAN-D4": -171.8}, {"member": "AlH(CH3)2 + HCOOH → AlH(HCOO)(CH3) + CH4", "ωB97M-V": -210.7, "PW6B95-D3(BJ)": -214.8, "PBE0-D3(BJ)": -205.0, "r²SCAN-D4": -216.5}, {"member": "AlH(CH3)2 + HCl → AlH(CH3)Cl + CH4", "ωB97M-V": -169.0, "PW6B95-D3(BJ)": -173.0, "PBE0-D3(BJ)": -168.5, "r²SCAN-D4": -173.9}, {"member": "AlH(CH3)2 + HI → AlH(CH3)I + CH4", "ωB97M-V": -154.2, "PW6B95-D3(BJ)": -160.3, "PBE0-D3(BJ)": -159.1, "r²SCAN-D4": -159.6}, {"member": "AlH(CH3)2 + HN(CH3)2 → AlH(N(CH3)2)(CH3) + CH4", "ωB97M-V": -101.1, "PW6B95-D3(BJ)": -103.6, "PBE0-D3(BJ)": -98.6, "r²SCAN-D4": -105.4}, {"member": "AlH(CH3)2 + N2H4 → AlH(NH2NH)(CH3) + CH4", "ωB97M-V": -104.4, "PW6B95-D3(BJ)": -108.5, "PBE0-D3(BJ)": -101.2, "r²SCAN-D4": -112.3}, {"member": "AlH(CH3)2 + PH3 → AlH(CH3)(PH2) + CH4", "ωB97M-V": -45.4, "PW6B95-D3(BJ)": -52.7, "PBE0-D3(BJ)": -55.4, "r²SCAN-D4": -53.8}, {"member": "AlH(CH3)2 + Si(CH3)3(N(CH3)2) → AlH(N(CH3)2)(CH3) + Si(CH3)4", "ωB97M-V": -42.1, "PW6B95-D3(BJ)": -44.7, "PBE0-D3(BJ)": -44.2, "r²SCAN-D4": -46.9}, {"member": "AlH(CH3)2 + Si2Cl6 → AlH(SiCl3)(CH3) + SiCl3CH3", "ωB97M-V": -30.8, "PW6B95-D3(BJ)": -30.6, "PBE0-D3(BJ)": -31.3, "r²SCAN-D4": -29.0}, {"member": "AlH(CH3)2 + Si2H6 → AlH(SiH3)(CH3) + SiH3CH3", "ωB97M-V": 3.3, "PW6B95-D3(BJ)": 1.4, "PBE0-D3(BJ)": 0.5, "r²SCAN-D4": 3.2}, {"member": "AlH(CH3)2 + Si2H6 → AlH2(CH3) + CH3SiH2SiH3", "ωB97M-V": 5.2, "PW6B95-D3(BJ)": 5.5, "PBE0-D3(BJ)": 4.5, "r²SCAN-D4": 6.7}, {"member": "AlH(CH3)2 + SiCl(CH3)3 → AlH(CH3)Cl + Si(CH3)4", "ωB97M-V": -55.0, "PW6B95-D3(BJ)": -55.1, "PBE0-D3(BJ)": -55.0, "r²SCAN-D4": -56.4}, {"member": "AlH(CH3)2 + SiCl4 → AlH(CH3)Cl + SiCl3CH3", "ωB97M-V": -99.5, "PW6B95-D3(BJ)": -99.3, "PBE0-D3(BJ)": -100.0, "r²SCAN-D4": -100.7}, {"member": "AlH(CH3)2 + SiF4 → AlH(CH3)F + SiF3CH3", "ωB97M-V": -69.3, "PW6B95-D3(BJ)": -69.4, "PBE0-D3(BJ)": -68.9, "r²SCAN-D4": -67.3}, {"member": "AlH(CH3)2 + SiH(CH3)3 → AlH2(CH3) + Si(CH3)4", "ωB97M-V": -2.6, "PW6B95-D3(BJ)": -0.2, "PBE0-D3(BJ)": -1.8, "r²SCAN-D4": -0.4}, {"member": "AlH(CH3)2 + SiH2Cl2 → AlH(CH3)Cl + SiH2ClCH3", "ωB97M-V": -81.9, "PW6B95-D3(BJ)": -81.9, "PBE0-D3(BJ)": -82.2, "r²SCAN-D4": -83.3}, {"member": "AlH(CH3)2 + SiH2Cl2 → AlH(SiHCl2)(CH3) + CH4", "ωB97M-V": 1.7, "PW6B95-D3(BJ)": -10.2, "PBE0-D3(BJ)": -14.2, "r²SCAN-D4": -6.4}, {"member": "AlH(CH3)2 + SiH2Cl2 → AlH2(CH3) + SiHCl2CH3", "ωB97M-V": -15.5, "PW6B95-D3(BJ)": -14.0, "PBE0-D3(BJ)": -15.4, "r²SCAN-D4": -14.1}, {"member": "AlH(CH3)2 + SiH2I2 → AlH(CH3)I + SiH2ICH3", "ωB97M-V": -85.8, "PW6B95-D3(BJ)": -83.7, "PBE0-D3(BJ)": -85.0, "r²SCAN-D4": -86.0}, {"member": "AlH(CH3)2 + SiH3N(CH3)2 → AlH(N(CH3)2)(CH3) + SiH3CH3", "note": "Its own record has doubts.", "ωB97M-V": -49.5, "PW6B95-D3(BJ)": -51.1, "PBE0-D3(BJ)": -50.7, "r²SCAN-D4": -54.0}, {"member": "AlH(CH3)2 + SiH4 → AlH(SiH3)(CH3) + CH4", "ωB97M-V": 4.9, "PW6B95-D3(BJ)": -6.3, "PBE0-D3(BJ)": -11.6, "r²SCAN-D4": -5.1}, {"member": "AlH(CH3)2 + SiH4 → AlH2(CH3) + SiH3CH3", "ωB97M-V": 3.7, "PW6B95-D3(BJ)": 4.0, "PBE0-D3(BJ)": 3.2, "r²SCAN-D4": 5.1}, {"member": "AlH(CH3)2 + SiHCl3 → AlH(SiCl3)(CH3) + CH4", "ωB97M-V": -5.3, "PW6B95-D3(BJ)": -17.3, "PBE0-D3(BJ)": -20.8, "r²SCAN-D4": -12.9}, {"member": "AlH(CH3)2 + SnCl4 → AlH(CH3)Cl + Sn(CH3)Cl3", "note": "Its own record has doubts.", "ωB97M-V": -101.1, "PW6B95-D3(BJ)": -100.2, "PBE0-D3(BJ)": -100.6, "r²SCAN-D4": -101.1}, {"member": "AlH(CH3)2 + TiCl4 → AlH(CH3)Cl + Ti(CH3)Cl3", "note": "Its own record has doubts.", "ωB97M-V": -21.4, "PW6B95-D3(BJ)": -12.7, "PBE0-D3(BJ)": -11.8, "r²SCAN-D4": -6.2}, {"member": "AlH(CH3)2 + Zn(C2H5)2 → AlH(C2H5)(CH3) + Zn(C2H5)(CH3)", "note": "Its own record has doubts.", "ωB97M-V": -3.3, "PW6B95-D3(BJ)": -2.6, "PBE0-D3(BJ)": -2.6, "r²SCAN-D4": -1.7}], "agreement": {"margin": 4.0, "all methods": {"on_each_member's_sign": {"agree": 36, "disagree": 1, "too_close_to_tell": 8}, "on_each_pair's_order": {"agree": 900, "disagree": 15, "too_close_to_tell": 75}}, "PW6B95-D3(BJ) against ωB97M-V": {"on_each_member's_sign": {"agree": 36, "disagree": 1, "too_close_to_tell": 8}, "on_each_pair's_order": {"agree": 909, "disagree": 8, "too_close_to_tell": 73}, "mean_difference": -1.84, "mean_absolute_difference_as_percent_of_the_mean_size": 4.2, "mean_absolute_difference_in_changes_between_members_as_percent_of_their_mean_size": 5.6}, "PBE0-D3(BJ) against ωB97M-V": {"on_each_member's_sign": {"agree": 36, "disagree": 1, "too_close_to_tell": 8}, "on_each_pair's_order": {"agree": 905, "disagree": 12, "too_close_to_tell": 73}, "mean_difference": -0.349, "mean_absolute_difference_as_percent_of_the_mean_size": 4.7, "mean_absolute_difference_in_changes_between_members_as_percent_of_their_mean_size": 7.2}, "r²SCAN-D4 against ωB97M-V": {"on_each_member's_sign": {"agree": 36, "disagree": 1, "too_close_to_tell": 8}, "on_each_pair's_order": {"agree": 909, "disagree": 9, "too_close_to_tell": 72}, "mean_difference": -2.03, "mean_absolute_difference_as_percent_of_the_mean_size": 5.2, "mean_absolute_difference_in_changes_between_members_as_percent_of_their_mean_size": 6.4}}}, {"quantity": "the enthalpy of the fastest path's highest saddle over the free reactants at 298 K, in kJ/mol", "methods_and_checks": ["Single points in def2-TZVPD in PySCF, on ωB97X-D3(BJ) structures (or in a few cases ωB97X-V's) that the learned potential OrbMol-v2 proposed, with harmonic thermal terms. Each is one reaction of free molecules in the gas, which was listed by rule, and the pair may react faster in another way. Against measurements on small molecules, ωB97M-V missed three of our five marks. Its reaction enthalpies are off by 7 kJ/mol on average (8%) in 27 cases with no transition metal, which passed, and by 20 (24%) in 14 with one, which missed. Its 16 rates of abstraction are off threefold on average, which passed. Its 12 other rates are off twentyfold, and their changes between like cases by 106%, which missed. The worst are its only two of transition metals: Ti(NMe2)4 with NH3 is ten million times too slow, for no known reason, and Fe(CO)4 with H2, which changes spin, 20,000 times too fast. Its 20 activation energies are off by 7 kJ/mol (42%), which missed. In that order CCSD(T), which lacks that Ti case, is off by 6%, 16%, elevenfold, eightfold and 21%. Four more cases have no calculated rate. Nearly all the rates are of silanes and germanes, and none is of Mo, W, Ru, Rh or Ir, nor of an exchange between centres, a silylation, an addition to an oxo or a transfer of O."], "members": [{"member": "AlH(CH3)2 + (CH3)2NNH2 → AlH(CH3N(CH3)NH)(CH3) + CH4", "ωB97M-V": 11.2, "PW6B95-D3(BJ)": 10.1, "PBE0-D3(BJ)": -2.0, "r²SCAN-D4": -10.5}, {"member": "AlH(CH3)2 + (CH3)3CNH2 → AlH((CH3)3CNH)(CH3) + CH4", "ωB97M-V": 12.6, "PW6B95-D3(BJ)": 10.2, "PBE0-D3(BJ)": -1.6, "r²SCAN-D4": -8.1}, {"member": "AlH(CH3)2 + BBr3 → AlH(CH3)Br + BBr2CH3", "note": "Its own record has doubts.", "ωB97M-V": 2.7, "PW6B95-D3(BJ)": -0.8, "PBE0-D3(BJ)": -3.1, "r²SCAN-D4": -0.2}, {"member": "AlH(CH3)2 + BCl3 → AlH(CH3)Cl + BCl2CH3", "note": "Its own record has doubts.", "ωB97M-V": 2.1, "PW6B95-D3(BJ)": 0.0, "PBE0-D3(BJ)": -2.9, "r²SCAN-D4": -3.0}, {"member": "AlH(CH3)2 + CH3C(O)OH → AlH(CH3C(O)O)(CH3) + CH4", "note": "Its own record has doubts.", "ωB97M-V": -82.5, "PW6B95-D3(BJ)": -82.4, "PBE0-D3(BJ)": -92.3, "r²SCAN-D4": -103.3}, {"member": "AlH(CH3)2 + CH3CH(CH3)OH → AlH(CH3CH(CH3)O)(CH3) + CH4", "note": "Its own record has doubts.", "ωB97M-V": -24.4, "PW6B95-D3(BJ)": -24.0, "PBE0-D3(BJ)": -33.0, "r²SCAN-D4": -43.4}, {"member": "AlH(CH3)2 + CH3CH2OH → AlH(CH3CH2O)(CH3) + CH4", "note": "Its own record has doubts.", "ωB97M-V": -23.1, "PW6B95-D3(BJ)": -22.8, "PBE0-D3(BJ)": -31.8, "r²SCAN-D4": -42.4}, {"member": "AlH(CH3)2 + CH3OH → AlH(CH3O)(CH3) + CH4", "note": "Its own record has doubts.", "ωB97M-V": -21.3, "PW6B95-D3(BJ)": -20.7, "PBE0-D3(BJ)": -29.6, "r²SCAN-D4": -40.7}, {"member": "AlH(CH3)2 + CH3SH → AlH(CH3S)(CH3) + CH4", "ωB97M-V": 17.4, "PW6B95-D3(BJ)": 7.9, "PBE0-D3(BJ)": -6.1, "r²SCAN-D4": -12.5}, {"member": "AlH(CH3)2 + GeH4 → AlH2(CH3) + GeH3CH3", "ωB97M-V": 113.4, "PW6B95-D3(BJ)": 102.7, "PBE0-D3(BJ)": 98.0, "r²SCAN-D4": 98.2}, {"member": "AlH(CH3)2 + H2 → AlH2(CH3) + CH4", "ωB97M-V": 111.3, "PW6B95-D3(BJ)": 105.5, "PBE0-D3(BJ)": 92.4, "r²SCAN-D4": 89.3}, {"member": "AlH(CH3)2 + H2O2 → AlH(CH3)(OOH) + CH4", "note": "Its own record has doubts.", "ωB97M-V": -8.5, "PW6B95-D3(BJ)": -8.1, "PBE0-D3(BJ)": -16.2, "r²SCAN-D4": -29.3}, {"member": "AlH(CH3)2 + HBr → AlH(CH3)Br + CH4", "ωB97M-V": 0.7, "PW6B95-D3(BJ)": -6.0, "PBE0-D3(BJ)": -15.7, "r²SCAN-D4": -20.4}, {"member": "AlH(CH3)2 + HCl → AlH(CH3)Cl + CH4", "ωB97M-V": -0.7, "PW6B95-D3(BJ)": -5.7, "PBE0-D3(BJ)": -15.4, "r²SCAN-D4": -21.6}, {"member": "AlH(CH3)2 + HI → AlH(CH3)I + CH4", "ωB97M-V": 8.9, "PW6B95-D3(BJ)": -1.5, "PBE0-D3(BJ)": -11.5, "r²SCAN-D4": -15.3}, {"member": "AlH(CH3)2 + HN(CH3)2 → AlH(N(CH3)2)(CH3) + CH4", "ωB97M-V": 9.0, "PW6B95-D3(BJ)": 7.8, "PBE0-D3(BJ)": -5.1, "r²SCAN-D4": -12.9}, {"member": "AlH(CH3)2 + N2H4 → AlH(NH2NH)(CH3) + CH4", "ωB97M-V": 16.2, "PW6B95-D3(BJ)": 14.7, "PBE0-D3(BJ)": 2.3, "r²SCAN-D4": -6.9}, {"member": "AlH(CH3)2 + PH3 → AlH(CH3)(PH2) + CH4", "ωB97M-V": 92.5, "PW6B95-D3(BJ)": 78.0, "PBE0-D3(BJ)": 61.9, "r²SCAN-D4": 55.9}, {"member": "AlH(CH3)2 + Si(CH3)3(N(CH3)2) → AlH(N(CH3)2)(CH3) + Si(CH3)4", "ωB97M-V": 54.4, "PW6B95-D3(BJ)": 47.9, "PBE0-D3(BJ)": 51.0, "r²SCAN-D4": 50.3}, {"member": "AlH(CH3)2 + Si2Cl6 → AlH(SiCl3)(CH3) + SiCl3CH3", "ωB97M-V": 85.9, "PW6B95-D3(BJ)": 74.3, "PBE0-D3(BJ)": 76.5, "r²SCAN-D4": 85.2}, {"member": "AlH(CH3)2 + Si2H6 → AlH(SiH3)(CH3) + SiH3CH3", "ωB97M-V": 129.1, "PW6B95-D3(BJ)": 112.5, "PBE0-D3(BJ)": 106.9, "r²SCAN-D4": 109.3}, {"member": "AlH(CH3)2 + Si2H6 → AlH2(CH3) + CH3SiH2SiH3", "ωB97M-V": 87.3, "PW6B95-D3(BJ)": 76.1, "PBE0-D3(BJ)": 71.8, "r²SCAN-D4": 74.0}, {"member": "AlH(CH3)2 + SiCl(CH3)3 → AlH(CH3)Cl + Si(CH3)4", "ωB97M-V": 81.6, "PW6B95-D3(BJ)": 72.8, "PBE0-D3(BJ)": 76.7, "r²SCAN-D4": 77.1}, {"member": "AlH(CH3)2 + SiCl4 → AlH(CH3)Cl + SiCl3CH3", "ωB97M-V": 76.2, "PW6B95-D3(BJ)": 67.9, "PBE0-D3(BJ)": 67.2, "r²SCAN-D4": 71.7}, {"member": "AlH(CH3)2 + SiF4 → AlH(CH3)F + SiF3CH3", "ωB97M-V": 26.5, "PW6B95-D3(BJ)": 23.9, "PBE0-D3(BJ)": 26.9, "r²SCAN-D4": 20.7}, {"member": "AlH(CH3)2 + SiH(CH3)3 → AlH2(CH3) + Si(CH3)4", "ωB97M-V": 89.7, "PW6B95-D3(BJ)": 82.2, "PBE0-D3(BJ)": 77.4, "r²SCAN-D4": 76.7}, {"member": "AlH(CH3)2 + SiH2Cl2 → AlH(CH3)Cl + SiH2ClCH3", "ωB97M-V": 61.5, "PW6B95-D3(BJ)": 52.7, "PBE0-D3(BJ)": 51.1, "r²SCAN-D4": 53.9}, {"member": "AlH(CH3)2 + SiH2Cl2 → AlH(SiHCl2)(CH3) + CH4", "ωB97M-V": 131.1, "PW6B95-D3(BJ)": 115.2, "PBE0-D3(BJ)": 98.4, "r²SCAN-D4": 97.5}, {"member": "AlH(CH3)2 + SiH2Cl2 → AlH2(CH3) + SiHCl2CH3", "ωB97M-V": 66.6, "PW6B95-D3(BJ)": 55.6, "PBE0-D3(BJ)": 49.7, "r²SCAN-D4": 51.4}, {"member": "AlH(CH3)2 + SiH2I2 → AlH(CH3)I + SiH2ICH3", "ωB97M-V": 72.9, "PW6B95-D3(BJ)": 58.8, "PBE0-D3(BJ)": 58.0, "r²SCAN-D4": 64.7}, {"member": "AlH(CH3)2 + SiH3N(CH3)2 → AlH(N(CH3)2)(CH3) + SiH3CH3", "note": "Its own record has doubts.", "ωB97M-V": 4.7, "PW6B95-D3(BJ)": 1.1, "PBE0-D3(BJ)": -2.9, "r²SCAN-D4": -2.9}, {"member": "AlH(CH3)2 + SiH4 → AlH(SiH3)(CH3) + CH4", "ωB97M-V": 135.8, "PW6B95-D3(BJ)": 119.9, "PBE0-D3(BJ)": 102.7, "r²SCAN-D4": 100.4}, {"member": "AlH(CH3)2 + SiH4 → AlH2(CH3) + SiH3CH3", "ωB97M-V": 90.8, "PW6B95-D3(BJ)": 80.6, "PBE0-D3(BJ)": 75.1, "r²SCAN-D4": 75.7}, {"member": "AlH(CH3)2 + SiHCl3 → AlH(SiCl3)(CH3) + CH4", "ωB97M-V": 125.2, "PW6B95-D3(BJ)": 109.3, "PBE0-D3(BJ)": 93.4, "r²SCAN-D4": 93.0}, {"member": "AlH(CH3)2 + SnCl4 → AlH(CH3)Cl + Sn(CH3)Cl3", "note": "Its own record has doubts.", "ωB97M-V": -5.3, "PW6B95-D3(BJ)": -10.0, "PBE0-D3(BJ)": -8.8, "r²SCAN-D4": -9.2}], "agreement": {"margin": 4.0, "all methods": {"on_each_member's_sign": {"agree": 24, "disagree": 6, "too_close_to_tell": 5}, "on_each_pair's_order": {"agree": 506, "disagree": 31, "too_close_to_tell": 58}}, "PW6B95-D3(BJ) against ωB97M-V": {"on_each_member's_sign": {"agree": 29, "disagree": 0, "too_close_to_tell": 6}, "on_each_pair's_order": {"agree": 547, "disagree": 0, "too_close_to_tell": 48}, "mean_difference": -7.02, "mean_absolute_difference_as_percent_of_the_mean_size": 13.2, "mean_absolute_difference_in_changes_between_members_as_percent_of_their_mean_size": 10.0}, "PBE0-D3(BJ) against ωB97M-V": {"on_each_member's_sign": {"agree": 24, "disagree": 3, "too_close_to_tell": 8}, "on_each_pair's_order": {"agree": 520, "disagree": 14, "too_close_to_tell": 61}, "mean_difference": -14.1, "mean_absolute_difference_as_percent_of_the_mean_size": 26.2, "mean_absolute_difference_in_changes_between_members_as_percent_of_their_mean_size": 15.0}, "r²SCAN-D4 against ωB97M-V": {"on_each_member's_sign": {"agree": 24, "disagree": 6, "too_close_to_tell": 5}, "on_each_pair's_order": {"agree": 511, "disagree": 28, "too_close_to_tell": 56}, "mean_difference": -16.8, "mean_absolute_difference_as_percent_of_the_mean_size": 31.3, "mean_absolute_difference_in_changes_between_members_as_percent_of_their_mean_size": 17.9}}}]}